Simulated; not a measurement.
{"series": "Clusters of 4 atoms on α-cristobalite SiO₂(101) with 4.9 NH₂ per nm²", "what_changes": "the metal", "about": "These values are gathered from the members' own records, and the series may have further members that aren't given here. A pair of members is compared in the methods that have both. The methods disagree on it if two put it in opposite orders, each by more than any stated margin, and it's otherwise too close to tell if one is within that margin. Signs are counted likewise. A percentage is null where the mean size is within the margin. Agreement between methods doesn't show that they're right.", "quantities": [{"quantity": "heaped less flat, for the whole cluster (positive if flat is lower), in eV", "methods_and_checks": ["Slab DFT in our DFT code, on the lowest flat and heaped clusters that a search with learned potentials and DFT found. Each semilocal method relaxed those, and any hybrid's or VASP's values are single points. A positive binding is a gain. One that breaks or much stretches a bond of the slab counts as reacted, and is used only where no other was found, or where most clusters react. A cluster is heaped if an atom sits on top of others, or stands over 1.2 Å above one and clearly further from the slab, so an upright one counts. Any other is called flat, and can be tilted, puckered or even three-dimensional. Either may be a saddle. This method missed our own marks against measurements. In r²SCAN+rVV10, dimers' binding on metals had a median error of 47% (0.09 eV; always guessing the measured median gives 34%), too strong in 6 of 14, with the right sign in 10 of 11 changes over 0.1 eV. Lone atoms' binding, nearly all on metals, had a median error of 26% (0.53 eV; always guessing the measured median gives 15%), too strong in 21 of 26, with the right sign in 48 of 62 changes over 0.1 eV. Whether the flat cluster of six is the lower gave the observed wetting in 50 of 59 pairs, and wrongly said 'wets' in 9 and 'does not wet' in 0, while guessing that metals alone are wetted gets 50. No nitride, silica or passivated face was among these. The search can miss a form's lowest cluster, and the slab, its mesh or a sheet's cell can be too small. A search of twice the effort from another seed, on 25 random pairs whose surface mostly stays intact, ended over 0.1 eV lower for 8 of 129 structures and as much higher for 1 (by at most 1.2 eV, or 11% of that one's binding against free atoms). It found 6 forms that the first hadn't, and missed 3. With a denser mesh (and a metal one layer thicker) or a wider sheet, the binding per atom of 12 clusters of four against free atoms moved by at most 0.09 eV (2%). Heaped less flat moved by at most 0.11 eV (10% of its mean size), but for one case whose new search missed the lowest heap, by 2.0 eV."], "members": [{"member": "Co", "note": "Its flat form's atoms differ in height by 1.2 Å, so that form isn't a level layer. A reacted structure lies 0.9 eV lower in r²SCAN+rVV10. Its own record lists doubts.", "r²SCAN+rVV10": -0.52, "PBEsol": 0.04, "rev-vdW-DF2": -0.4, "HSE06+D3(BJ)": -1.13}, {"member": "Cu", "note": "Its flat form's atoms differ in height by 0.9 Å, so that form isn't a level layer. Its own record lists doubts.", "r²SCAN+rVV10": 0.18, "PBEsol": 0.14, "rev-vdW-DF2": 0.02, "HSE06+D3(BJ)": 0.06}, {"member": "Ir", "note": "A reacted structure lies 0.8 eV lower in r²SCAN+rVV10. Its own record lists doubts.", "r²SCAN+rVV10": 0.07, "PBEsol": 0.18, "rev-vdW-DF2": -0.23, "HSE06+D3(BJ)": 0.21}, {"member": "Mo", "note": "Its own record lists doubts.", "r²SCAN+rVV10": -0.44, "PBEsol": -1.01, "rev-vdW-DF2": -0.85, "HSE06+D3(BJ)": -0.25}, {"member": "Rh", "note": "Its flat form's atoms differ in height by 1.7 Å, so that form isn't a level layer. A reacted structure lies 0.6 eV lower in r²SCAN+rVV10. Its own record lists doubts.", "r²SCAN+rVV10": -0.57, "PBEsol": 0.09, "rev-vdW-DF2": -0.59, "HSE06+D3(BJ)": -0.57}, {"member": "Ru", "note": "Its flat form's atoms differ in height by 1.0 Å, so that form isn't a level layer. A reacted structure lies 1.5 eV lower in r²SCAN+rVV10. Its own record lists doubts.", "r²SCAN+rVV10": 0.06, "PBEsol": 0.06, "rev-vdW-DF2": 0.08, "HSE06+D3(BJ)": 0.08}, {"member": "W", "note": "Its flat form's atoms differ in height by 0.8 Å, so that form isn't a level layer. A reacted structure lies 0.8 eV lower in r²SCAN+rVV10. Its own record lists doubts.", "r²SCAN+rVV10": 0.53, "PBEsol": 0.72, "rev-vdW-DF2": 0.32, "HSE06+D3(BJ)": 0.62}], "agreement": {"margin": 0.05, "all methods": {"on_each_member's_sign": {"agree": 3, "disagree": 2, "too_close_to_tell": 2}, "on_each_pair's_order": {"agree": 12, "disagree": 6, "too_close_to_tell": 3}}, "PBEsol against r²SCAN+rVV10": {"on_each_member's_sign": {"agree": 5, "disagree": 1, "too_close_to_tell": 1}, "on_each_pair's_order": {"agree": 13, "disagree": 2, "too_close_to_tell": 6}, "mean_difference": 0.13, "mean_absolute_difference_as_percent_of_the_mean_size": 89.9, "mean_absolute_difference_in_changes_between_members_as_percent_of_their_mean_size": 97.5}, "rev-vdW-DF2 against r²SCAN+rVV10": {"on_each_member's_sign": {"agree": 5, "disagree": 1, "too_close_to_tell": 1}, "on_each_pair's_order": {"agree": 16, "disagree": 3, "too_close_to_tell": 2}, "mean_difference": -0.137, "mean_absolute_difference_as_percent_of_the_mean_size": 52.3, "mean_absolute_difference_in_changes_between_members_as_percent_of_their_mean_size": 46.4}, "HSE06+D3(BJ) against r²SCAN+rVV10": {"on_each_member's_sign": {"agree": 7, "disagree": 0}, "on_each_pair's_order": {"agree": 17, "disagree": 1, "too_close_to_tell": 3}, "mean_difference": -0.0414, "mean_absolute_difference_as_percent_of_the_mean_size": 49.4, "mean_absolute_difference_in_changes_between_members_as_percent_of_their_mean_size": 57.8}}}, {"quantity": "binding per atom, against lone adatoms, in eV", "methods_and_checks": ["Slab DFT in our DFT code, on the lowest flat and heaped clusters that a search with learned potentials and DFT found. Each semilocal method relaxed those, and any hybrid's or VASP's values are single points. A positive binding is a gain. One that breaks or much stretches a bond of the slab counts as reacted, and is used only where no other was found, or where most clusters react. A cluster is heaped if an atom sits on top of others, or stands over 1.2 Å above one and clearly further from the slab, so an upright one counts. Any other is called flat, and can be tilted, puckered or even three-dimensional. Either may be a saddle. This method missed our own marks against measurements. In r²SCAN+rVV10, dimers' binding on metals had a median error of 47% (0.09 eV; always guessing the measured median gives 34%), too strong in 6 of 14, with the right sign in 10 of 11 changes over 0.1 eV. Lone atoms' binding, nearly all on metals, had a median error of 26% (0.53 eV; always guessing the measured median gives 15%), too strong in 21 of 26, with the right sign in 48 of 62 changes over 0.1 eV. Whether the flat cluster of six is the lower gave the observed wetting in 50 of 59 pairs, and wrongly said 'wets' in 9 and 'does not wet' in 0, while guessing that metals alone are wetted gets 50. No nitride, silica or passivated face was among these. The search can miss a form's lowest cluster, and the slab, its mesh or a sheet's cell can be too small. A search of twice the effort from another seed, on 25 random pairs whose surface mostly stays intact, ended over 0.1 eV lower for 8 of 129 structures and as much higher for 1 (by at most 1.2 eV, or 11% of that one's binding against free atoms). It found 6 forms that the first hadn't, and missed 3. With a denser mesh (and a metal one layer thicker) or a wider sheet, the binding per atom of 12 clusters of four against free atoms moved by at most 0.09 eV (2%). Heaped less flat moved by at most 0.11 eV (10% of its mean size), but for one case whose new search missed the lowest heap, by 2.0 eV."], "members": [{"member": "Co", "note": "Its flat form's atoms differ in height by 1.2 Å, so that form isn't a level layer. A reacted structure lies 0.9 eV lower in r²SCAN+rVV10. Its own record lists doubts.", "r²SCAN+rVV10": 0.9, "PBEsol": 0.85, "rev-vdW-DF2": 0.89, "HSE06+D3(BJ)": 0.76}, {"member": "Cu", "note": "Its flat form's atoms differ in height by 0.9 Å, so that form isn't a level layer. Its own record lists doubts.", "r²SCAN+rVV10": 1.27, "PBEsol": 1.26, "rev-vdW-DF2": 1.26, "HSE06+D3(BJ)": 1.2}, {"member": "Ir", "note": "A reacted structure lies 0.8 eV lower in r²SCAN+rVV10. Its own record lists doubts.", "r²SCAN+rVV10": 1.11, "PBEsol": 1.11, "rev-vdW-DF2": 1.23, "HSE06+D3(BJ)": 0.83}, {"member": "Mo", "note": "Its own record lists doubts.", "r²SCAN+rVV10": 2.04, "PBEsol": 3.35, "rev-vdW-DF2": 3.03, "HSE06+D3(BJ)": 1.71}, {"member": "Rh", "note": "Its flat form's atoms differ in height by 1.7 Å, so that form isn't a level layer. A reacted structure lies 0.6 eV lower in r²SCAN+rVV10. Its own record lists doubts.", "r²SCAN+rVV10": 0.76, "PBEsol": 0.83, "rev-vdW-DF2": 0.9, "HSE06+D3(BJ)": 0.45}, {"member": "Ru", "note": "In r²SCAN+rVV10 the lone adatom has sunk into the surface, while 4 of the 4 atoms of the cluster that the energies use lie over 1.5 Å higher. So its bindings against lone adatoms include the cost of bringing those up, and don't say how atoms bind when they meet on top of the surface. Its flat form's atoms differ in height by 1.0 Å, so that form isn't a level layer. A reacted structure lies 1.5 eV lower in r²SCAN+rVV10. Its own record lists doubts.", "r²SCAN+rVV10": 1.4, "PBEsol": 1.05, "rev-vdW-DF2": 1.35, "HSE06+D3(BJ)": 1.08}, {"member": "W", "note": "Its flat form's atoms differ in height by 0.8 Å, so that form isn't a level layer. A reacted structure lies 0.8 eV lower in r²SCAN+rVV10. Its own record lists doubts.", "r²SCAN+rVV10": 3.26, "PBEsol": 3.86, "rev-vdW-DF2": 3.61, "HSE06+D3(BJ)": 3.01}], "agreement": {"margin": 0.04, "all methods": {"on_each_member's_sign": {"agree": 7, "disagree": 0}, "on_each_pair's_order": {"agree": 17, "disagree": 2, "too_close_to_tell": 2}}, "PBEsol against r²SCAN+rVV10": {"on_each_member's_sign": {"agree": 7, "disagree": 0}, "on_each_pair's_order": {"agree": 18, "disagree": 2, "too_close_to_tell": 1}, "mean_difference": 0.224, "mean_absolute_difference_as_percent_of_the_mean_size": 22.3, "mean_absolute_difference_in_changes_between_members_as_percent_of_their_mean_size": 63.2}, "rev-vdW-DF2 against r²SCAN+rVV10": {"on_each_member's_sign": {"agree": 7, "disagree": 0}, "on_each_pair's_order": {"agree": 19, "disagree": 0, "too_close_to_tell": 2}, "mean_difference": 0.219, "mean_absolute_difference_as_percent_of_the_mean_size": 15.5, "mean_absolute_difference_in_changes_between_members_as_percent_of_their_mean_size": 39.6}, "HSE06+D3(BJ) against r²SCAN+rVV10": {"on_each_member's_sign": {"agree": 7, "disagree": 0}, "on_each_pair's_order": {"agree": 20, "disagree": 1}, "mean_difference": -0.243, "mean_absolute_difference_as_percent_of_the_mean_size": 15.8, "mean_absolute_difference_in_changes_between_members_as_percent_of_their_mean_size": 11.9}}}, {"quantity": "energy per atom over the bulk metal, in eV", "methods_and_checks": ["Slab DFT in our DFT code, on the lowest flat and heaped clusters that a search with learned potentials and DFT found. Each semilocal method relaxed those, and any hybrid's or VASP's values are single points. A positive binding is a gain. One that breaks or much stretches a bond of the slab counts as reacted, and is used only where no other was found, or where most clusters react. A cluster is heaped if an atom sits on top of others, or stands over 1.2 Å above one and clearly further from the slab, so an upright one counts. Any other is called flat, and can be tilted, puckered or even three-dimensional. Either may be a saddle. This method missed our own marks against measurements. In r²SCAN+rVV10, dimers' binding on metals had a median error of 47% (0.09 eV; always guessing the measured median gives 34%), too strong in 6 of 14, with the right sign in 10 of 11 changes over 0.1 eV. Lone atoms' binding, nearly all on metals, had a median error of 26% (0.53 eV; always guessing the measured median gives 15%), too strong in 21 of 26, with the right sign in 48 of 62 changes over 0.1 eV. Whether the flat cluster of six is the lower gave the observed wetting in 50 of 59 pairs, and wrongly said 'wets' in 9 and 'does not wet' in 0, while guessing that metals alone are wetted gets 50. No nitride, silica or passivated face was among these. The search can miss a form's lowest cluster, and the slab, its mesh or a sheet's cell can be too small. A search of twice the effort from another seed, on 25 random pairs whose surface mostly stays intact, ended over 0.1 eV lower for 8 of 129 structures and as much higher for 1 (by at most 1.2 eV, or 11% of that one's binding against free atoms). It found 6 forms that the first hadn't, and missed 3. With a denser mesh (and a metal one layer thicker) or a wider sheet, the binding per atom of 12 clusters of four against free atoms moved by at most 0.09 eV (2%). Heaped less flat moved by at most 0.11 eV (10% of its mean size), but for one case whose new search missed the lowest heap, by 2.0 eV."], "members": [{"member": "Co", "note": "Its flat form's atoms differ in height by 1.2 Å, so that form isn't a level layer. A reacted structure lies 0.9 eV lower in r²SCAN+rVV10. Its own record lists doubts.", "r²SCAN+rVV10": 2.47, "PBEsol": 2.66, "rev-vdW-DF2": 2.44}, {"member": "Cu", "note": "Its flat form's atoms differ in height by 0.9 Å, so that form isn't a level layer. Its own record lists doubts.", "r²SCAN+rVV10": 1.8, "PBEsol": 1.76, "rev-vdW-DF2": 1.56}, {"member": "Ir", "note": "A reacted structure lies 0.8 eV lower in r²SCAN+rVV10. Its own record lists doubts.", "r²SCAN+rVV10": 3.42, "PBEsol": 3.46, "rev-vdW-DF2": 3.26}, {"member": "Mo", "note": "Its own record lists doubts.", "r²SCAN+rVV10": 3.41, "PBEsol": 3.36, "rev-vdW-DF2": 3.23}, {"member": "Rh", "note": "Its flat form's atoms differ in height by 1.7 Å, so that form isn't a level layer. A reacted structure lies 0.6 eV lower in r²SCAN+rVV10. Its own record lists doubts.", "r²SCAN+rVV10": 2.8, "PBEsol": 2.86, "rev-vdW-DF2": 2.74}, {"member": "Ru", "note": "Its flat form's atoms differ in height by 1.0 Å, so that form isn't a level layer. A reacted structure lies 1.5 eV lower in r²SCAN+rVV10. Its own record lists doubts.", "r²SCAN+rVV10": 3.45, "PBEsol": 3.59, "rev-vdW-DF2": 3.38}, {"member": "W", "note": "Its flat form's atoms differ in height by 0.8 Å, so that form isn't a level layer. A reacted structure lies 0.8 eV lower in r²SCAN+rVV10. Its own record lists doubts.", "r²SCAN+rVV10": 4.15, "PBEsol": 4.02, "rev-vdW-DF2": 3.89}], "agreement": {"margin": 0.04, "all methods": {"on_each_member's_sign": {"agree": 7, "disagree": 0}, "on_each_pair's_order": {"agree": 18, "disagree": 0, "too_close_to_tell": 3}}, "PBEsol against r²SCAN+rVV10": {"on_each_member's_sign": {"agree": 7, "disagree": 0}, "on_each_pair's_order": {"agree": 18, "disagree": 0, "too_close_to_tell": 3}, "mean_difference": 0.03, "mean_absolute_difference_as_percent_of_the_mean_size": 3.0, "mean_absolute_difference_in_changes_between_members_as_percent_of_their_mean_size": 15.0}, "rev-vdW-DF2 against r²SCAN+rVV10": {"on_each_member's_sign": {"agree": 7, "disagree": 0}, "on_each_pair's_order": {"agree": 18, "disagree": 0, "too_close_to_tell": 3}, "mean_difference": -0.143, "mean_absolute_difference_as_percent_of_the_mean_size": 4.7, "mean_absolute_difference_in_changes_between_members_as_percent_of_their_mean_size": 12.0}}}]}